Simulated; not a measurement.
{"material": "P-1 Fe₃Al₂Si₃(001) on R-3m Ge₄As₂Te₇(0001)", "family": "junctions of semiconductors and insulators", "design": {"substrate": "Ge4As2Te7", "film": "Fe3Al2Si3", "fit": 1}, "method": "One abrupt interface between two stoichiometric slabs in vacuum, at 0 K, with the film strained to the substrate. Indices are on the axes of each space group's standard setting. Each crystal was relaxed beforehand in r²SCAN+rVV10 in VASP. The learned potential PET-MAD ranked its faces and endings, and with D3 chose the arrangement, and but for magnetic metals and some other magnets set the film's thinning and inner displacements and each slab's far face, which DFT holds as they are. r²SCAN+rVV10 in our DFT code (PAW, 480 eV, dipole correction) relaxed up to 6 Å on each side of the interface, and the same atoms of each slab alone, for up to three pairs of endings. The values are those of the pair with the highest work of separation less the cost of its two cuts, which is the potential's less what the bare slabs gain in DFT. Band edges are those of the unstrained bulk crystals in HSE06, plus any spin–orbit shift, lined up by the atoms' potentials in each slab's middle, and followed to the interface along any field there. The spin–orbit shifts of Ge₄As₂Te₇ are HSE06's own, on that build. They're how far the whole zone's edges move, against the mean potential, when the coupling is turned on.", "check_against_measurements": {"summary": "The valence offsets were compared with published measurements on 103 pairs, whatever face was measured, and the conduction offsets on 40, many of them derived from measured gaps. They were 0.91 and 0.93 eV off (root mean square). Half of the valence offsets were within 0.38 eV, but 19 missed by over 1 eV, and the worst by 3.9 eV. Sorted afterwards, those with a face that is said to be made neutral by a partly filled plane, or with a warning of a field, did no better than predicting no change, and those with a gap of over 6 eV were about 1.2 eV off. The work and the dipole are unchecked. About a fifth of the library was added after this comparison: most of its magnets, ordered alloys and semimetals, every crystal of over 24 atoms, and those with Pr, Nd or a noble gas.", "properties": {"valence offset": {"bar": "missed, with a mean error in a change of 0.92 eV, against a bar of 0.35 and 1.76 for predicting no change", "least_change_taken_as_resolved": "0.95 eV"}, "conduction offset": {"bar": "missed, with a mean error in a change of 0.70 eV, against a bar of 0.35 and 1.42 for predicting no change", "least_change_taken_as_resolved": "0.95 eV"}}}, "known_limit": "Our DFT code often warns that a k-mesh, which is shifted off Γ, lacks the crystal's symmetry. For 107 bulk crystals with that warning, the HSE06 gaps were within 0.1 eV of VASP's. Its effect on the slabs is untested.", "warnings": ["Nothing tests how far the two crystals would react in time, or whether this interface could be grown. Other faces, endings or oxygen contents can give very different values."], "caution": "Some of these results are doubtful; see the notes after them.", "substrate": {"formula": "Ge4As2Te7", "space_group": "R-3m", "lattice_lengths_A": [4.142, 4.142, 70.963], "face": "(0001)", "cells_in_the_ending": 1, "outer_planes_before_relaxing": "Te, As at 1.5 Å", "on_the_relaxed_bare_face": "each element's outermost atom lies at a depth of 0.0 Å for Te, 1.5 Å for As and 5.1 Å for Ge", "hse06_gap_eV": 0.12, "r2scan_rvv10_gap_without_spin_orbit_coupling_eV": 0.11, "spin_orbit_coupling_included": true, "bare_ionisation_energy_eV": 4.48, "bare_electron_affinity_eV": 4.36}, "film": {"formula": "Fe3Al2Si3", "space_group": "P-1", "lattice_lengths_A": [4.556, 6.258, 7.379], "face": "(001)", "cells_in_the_ending": 1, "outer_planes_before_relaxing": "Al, Fe at 0.7 Å, Si at 1.1 Å, FeAl at 2.1 Å", "on_the_relaxed_bare_face": "each element's outermost atom lies at a depth of 0.0 Å for Al, 0.4 Å for Fe and 0.8 Å for Si", "note": "The lattice lengths are the unstrained crystal's, and the bare levels the strained film's.", "hse06_gap_eV": 0.98, "r2scan_rvv10_gap_without_spin_orbit_coupling_eV": 0.41, "spin_orbit_coupling_included": false, "bare_ionisation_energy_eV": 4.68, "bare_electron_affinity_eV": 3.7}, "fit": "3 cells of Fe₃Al₂Si₃(001) on 6 of Ge₄As₂Te₇(0001), with [110] along [10-10], in 89.2 Å² and 270 atoms; the film is strained by +5.0% and +1.0% in the plane and −1.4% along its normal", "values": {"valence_offset_eV": -0.06, "conduction_offset_eV": 0.8, "work_of_separation_J_per_m2": 1.18, "shortest_distance_across_A": 2.38, "interface_dipole_eV": 0.13, "alignment": "between types I and II, as the two valence edges are nearly level"}, "standard_errors": {"valence_offset_eV": 0.2, "conduction_offset_eV": 0.2, "interface_dipole_eV": 0.2}, "definitions": {"valence_offset_eV": "The film's valence edge less the substrate's.", "conduction_offset_eV": "The film's conduction edge less the substrate's.", "work_of_separation_J_per_m2": "The energy to part the interface into two relaxed slabs, with the film still strained.", "shortest_distance_across_A": "The shortest distance between an atom of the substrate and one of the film.", "interface_dipole_eV": "How far joining raises the film's levels against the substrate's, from where a common vacuum level puts them.", "standard_errors": "Rough allowances for tied endings, a field in a slab, charge in r²SCAN's bands or a semimetal's gap on the k-mesh. They aren't statistical, and leave out the method's own error."}, "search": ["the learned potential PET-MAD, with D3's dispersion, relaxed 32 placings, and has a work of separation of 1.28 J/m² for this one", "Ge₄As₂Te₇ ends, before relaxing and in one cell of its face, in Te, As at 1.5 Å", "Fe₃Al₂Si₃ ends, before relaxing and in one cell of its face, in Al, Fe at 0.7 Å, Si at 1.1 Å, FeAl at 2.1 Å"], "other_endings": [], "bonding": "shortest distance across 2.38 Å (Fe–Te, the film's atom first); contacts within 1.17 times their covalent radii and 0.7 Å of both atoms' shortest: Fe–Te 4.5 per nm² at 2.38–2.59 Å, Al–Te 3.4 per nm² at 2.64–2.89 Å", "structure": {"cell_A": [[0.0, 7.175, 0.0], [-12.427, 0.0, 0.0], [0.0, 0.0, 64.0]], "symbols": "Te As Te Ge Te Ge Te Ge Te Ge Te As Te Te As Te Ge Te Ge Te Ge Te Ge Te As Te Te As Te Ge Te Ge Te Ge Te Ge Te As Te Te As Te Ge Te Ge Te Ge Te Ge Te As Te Te As Te Ge Te Ge Te Ge Te Ge Te As Te Te As Te Ge Te Ge Te Ge Te Ge Te As Te Al Fe Si Fe Al Si Fe Si Si Fe Si Al Fe Si Fe Al Al Fe Si Fe Al Si Fe Si Si Fe Si Al Fe Si Fe Al Al Fe Si Fe Al Si Fe Si Si Fe Si Al Fe Si Fe Al Al Fe Si Fe Al Si Fe Si Si Fe Si Al Fe Si Fe Al Al Fe Si Fe Al Si Fe Si Si Fe Si Al Fe Si Fe Al Al Fe Si Fe Al Si Fe Si Si Fe Si Al Fe Si Fe Al Al Fe Si Fe Al Si Fe Si Si Fe Si Al Fe Si Fe Al Al Fe Si Fe Al Si Fe Si Si Fe Si Al Fe Si Fe Al Al Fe Si Fe Al Si Fe Si Si Fe Si Al Fe Si Fe Al Al Fe Si Fe Al Si Fe Si Si Fe Si Al Fe Si Fe Al Al Fe Si Fe Al Si Fe Si Si Fe Si Al Fe Si Fe Al Al Fe Si Fe Al Si Fe Si Si Fe Si Al Fe Si Fe Al", "substrate_atoms": 78, "positions_from_the_learned_potential_A": [[-4.14, 0.0, 7.38], [-8.28, 2.39, 8.92], [-6.21, 1.2, 10.75], [-8.28, 0.0, 12.42], [-8.28, 2.39, 14.21], [-6.21, 1.2, 15.93], [-8.28, 0.0, 17.69], [-8.28, 2.39, 19.45], [-6.21, 1.2, 21.16], [-6.21, 3.59, 22.96], [-8.29, 2.41, 24.59], [-6.07, 1.08, 26.37], [-10.42, 3.73, 28.29], [-6.21, 3.59, 7.38], [-10.35, 5.98, 8.92], [-8.28, 4.78, 10.75], [-10.36, 3.59, 12.42], [-10.36, 5.98, 14.21], [-8.28, 4.78, 15.93], [-10.36, 3.59, 17.69], [-10.36, 5.98, 19.45], [-8.28, 4.78, 21.16], [-8.28, 7.17, 22.96], [-10.27, 6.02, 24.8], [-8.55, 4.76, 26.53], [-0.31, 0.17, 28.02], [-12.43, 0.0, 7.38], [-4.14, 2.39, 8.92], [-2.07, 1.2, 10.75], [-4.14, 0.0, 12.42], [-4.14, 2.39, 14.21], [-2.07, 1.2, 15.93], [-4.14, 0.0, 17.69], [-4.14, 2.39, 19.45], [-2.07, 1.2, 21.16], [-2.07, 3.59, 22.96], [-4.21, 2.36, 24.58], [-2.12, 1.31, 26.19], [-5.82, 3.3, 28.08], [-2.07, 3.59, 7.38], [-6.21, 5.98, 8.92], [-4.14, 4.78, 10.75], [-6.21, 3.59, 12.42], [-6.21, 5.98, 14.21], [-4.14, 4.78, 15.93], [-6.21, 3.59, 17.69], [-6.21, 5.98, 19.45], [-4.14, 4.78, 21.16], [-4.14, 7.17, 22.96], [-6.19, 5.94, 24.58], [-4.05, 4.76, 26.4], [-8.51, 6.72, 28.6], [-8.28, 0.0, 7.38], [-12.43, 2.39, 8.92], [-10.35, 1.2, 10.75], [-12.43, 0.0, 12.42], [-12.43, 2.39, 14.21], [-10.36, 1.2, 15.93], [0.0, 0.0, 17.69], [-12.43, 2.39, 19.45], [-10.36, 1.2, 21.16], [-10.36, 3.59, 22.96], [-12.42, 2.42, 24.66], [-10.28, 0.88, 26.95], [-2.05, 3.63, 27.95], [-10.35, 3.59, 7.38], [-2.07, 5.98, 8.92], [-12.42, 4.78, 10.75], [-2.07, 3.59, 12.42], [-2.07, 5.98, 14.21], [0.0, 4.78, 15.93], [-2.07, 3.59, 17.69], [-2.07, 5.98, 19.45], [-0.0, 4.78, 21.16], [-0.0, 7.17, 22.96], [-2.03, 6.0, 24.61], [-0.14, 4.8, 26.51], [-4.2, 7.05, 27.86], [-5.12, 3.8, 56.62], [-7.22, 4.95, 56.24], [-2.98, 4.83, 55.89], [-5.18, 6.13, 55.16], [-8.95, 3.89, 55.05], [-6.24, 4.19, 54.37], [-3.63, 3.77, 53.89], [-3.6, 6.28, 53.62], [-5.86, 7.16, 53.19], [-5.87, 2.48, 52.82], [-7.55, 4.51, 52.31], [-4.62, 4.62, 51.87], [-8.48, 2.53, 51.6], [-6.43, 1.56, 50.8], [-6.5, 3.87, 50.41], [-6.18, 6.27, 50.38], [-8.45, 5.26, 49.7], [-4.0, 5.27, 49.66], [-8.21, 2.79, 49.27], [-6.15, 1.81, 48.48], [-5.89, 4.54, 48.22], [-2.98, 4.65, 47.71], [-4.59, 6.62, 47.25], [-8.75, 4.31, 46.88], [-6.83, 2.84, 46.49], [-6.86, 5.32, 46.12], [-4.33, 4.9, 45.66], [-5.57, 0.23, 45.15], [-5.3, 2.96, 44.89], [-7.39, 4.37, 44.1], [-3.32, 4.29, 43.71], [-7.14, 1.9, 43.67], [-5.27, 5.68, 42.99], [-9.1, 3.29, 42.95], [-5.03, 3.21, 42.57], [-7.11, 4.62, 41.77], [-2.71, 4.96, 41.51], [-8.08, 2.67, 41.01], [-5.55, 2.25, 40.54], [-5.57, 4.73, 40.17], [-7.8, 5.65, 39.79], [-3.68, 5.74, 39.42], [-5.29, 0.54, 38.96], [-6.53, 3.03, 38.45], [-6.26, 5.76, 38.19], [-4.21, 4.78, 37.39], [-4.28, 7.1, 37.01], [-8.1, 4.71, 36.97], [-6.23, 1.31, 36.29], [-5.92, 3.71, 36.25], [-5.99, 6.02, 35.87], [-3.94, 5.06, 35.06], [-7.8, 2.97, 34.8], [-4.85, 3.06, 34.37], [-6.56, 5.11, 33.84], [-6.55, 0.43, 33.48], [-4.68, 6.07, 33.04], [-8.8, 3.83, 32.74], [-6.16, 3.37, 32.33], [-7.64, 6.08, 31.66], [-3.09, 6.24, 31.54], [-5.34, 0.36, 30.8], [-5.19, 2.61, 30.38], [-7.37, 3.74, 30.19], [-9.26, 6.19, 56.62], [-11.36, 0.17, 56.24], [-7.12, 0.05, 55.89], [-9.32, 1.35, 55.16], [-0.66, 6.28, 55.05], [-10.38, 6.58, 54.37], [-7.78, 6.16, 53.89], [-7.74, 1.5, 53.62], [-10.01, 2.38, 53.19], [-10.01, 4.87, 52.82], [-11.69, 6.9, 52.31], [-8.76, 7.01, 51.87], [-0.19, 4.92, 51.6], [-10.57, 3.95, 50.8], [-10.64, 6.26, 50.41], [-10.32, 1.48, 50.38], [-0.17, 0.48, 49.7], [-8.14, 0.48, 49.66], [-12.35, 5.19, 49.27], [-10.29, 4.2, 48.48], [-10.03, 6.93, 48.22], [-7.12, 7.04, 47.71], [-8.73, 1.84, 47.25], [-0.47, 6.7, 46.88], [-10.98, 5.23, 46.49], [-11.0, 0.54, 46.12], [-8.47, 0.12, 45.66], [-9.71, 2.62, 45.15], [-9.44, 5.35, 44.89], [-11.53, 6.76, 44.1], [-7.46, 6.68, 43.71], [-11.28, 4.29, 43.67], [-9.41, 0.9, 42.99], [-0.82, 5.68, 42.95], [-9.17, 5.6, 42.57], [-11.25, 7.01, 41.77], [-6.85, 0.17, 41.51], [-12.22, 5.07, 41.01], [-9.69, 4.65, 40.54], [-9.71, 7.12, 40.17], [-11.94, 0.87, 39.79], [-7.82, 0.96, 39.42], [-9.43, 2.93, 38.96], [-10.67, 5.43, 38.45], [-10.4, 0.98, 38.19], [-8.35, 0.0, 37.39], [-8.42, 2.31, 37.01], [-12.25, 7.1, 36.97], [-10.38, 3.7, 36.29], [-10.07, 6.1, 36.25], [-10.13, 1.23, 35.87], [-8.08, 0.28, 35.07], [-11.95, 5.35, 34.8], [-9.0, 5.47, 34.37], [-10.69, 0.3, 33.84], [-10.69, 2.79, 33.48], [-8.81, 1.26, 33.07], [-0.49, 6.19, 32.75], [-10.31, 5.71, 32.34], [-11.81, 1.3, 31.62], [-7.26, 1.48, 31.53], [-9.47, 2.62, 30.87], [-9.35, 5.01, 30.3], [-11.45, 6.06, 30.19], [-0.98, 1.41, 56.62], [-3.08, 2.56, 56.24], [-11.27, 2.44, 55.89], [-1.04, 3.74, 55.16], [-4.8, 1.5, 55.05], [-2.09, 1.8, 54.37], [-11.92, 1.38, 53.89], [-11.89, 3.89, 53.62], [-1.72, 4.77, 53.19], [-1.72, 0.08, 52.82], [-3.4, 2.12, 52.31], [-0.48, 2.23, 51.87], [-4.33, 0.13, 51.6], [-2.28, 6.34, 50.8], [-2.36, 1.48, 50.41], [-2.04, 3.88, 50.38], [-4.31, 2.87, 49.7], [-12.28, 2.88, 49.66], [-4.07, 0.4, 49.27], [-2.0, 6.59, 48.48], [-1.74, 2.15, 48.22], [-11.26, 2.26, 47.71], [-0.45, 4.23, 47.25], [-4.61, 1.92, 46.88], [-2.69, 0.45, 46.49], [-2.72, 2.93, 46.12], [-0.18, 2.51, 45.66], [-1.43, 5.01, 45.15], [-1.16, 0.56, 44.89], [-3.25, 1.98, 44.1], [-11.6, 1.9, 43.71], [-3.0, 6.68, 43.67], [-1.13, 3.29, 42.99], [-4.96, 0.9, 42.95], [-0.89, 0.82, 42.57], [-2.97, 2.23, 41.77], [-10.99, 2.56, 41.51], [-3.94, 0.28, 41.01], [-1.41, 7.04, 40.54], [-1.43, 2.33, 40.17], [-3.65, 3.26, 39.79], [-11.97, 3.35, 39.42], [-1.15, 5.32, 38.96], [-2.39, 0.64, 38.45], [-2.12, 3.37, 38.19], [-0.07, 2.39, 37.39], [-0.14, 4.7, 37.01], [-3.96, 2.32, 36.97], [-2.09, 6.1, 36.29], [-1.78, 1.32, 36.25], [-1.85, 3.63, 35.87], [-12.22, 2.66, 35.06], [-3.66, 0.56, 34.79], [-0.72, 0.68, 34.35], [-2.4, 2.69, 33.84], [-2.41, 5.2, 33.48], [-0.53, 3.68, 33.05], [-4.66, 1.44, 32.75], [-2.04, 0.96, 32.29], [-3.5, 3.69, 31.61], [-11.38, 3.81, 31.52], [-1.23, 5.06, 30.8], [-1.0, 0.15, 30.36], [-3.11, 1.38, 30.03]], "relaxed_positions_A": [[-4.14, 0.0, 7.38], [-8.28, 2.39, 8.92], [-6.21, 1.2, 10.75], [-8.28, 0.0, 12.42], [-8.28, 2.39, 14.21], [-6.21, 1.2, 15.93], [-8.28, 0.0, 17.69], [-8.28, 2.39, 19.45], [-6.21, 1.2, 21.16], [-6.21, 3.59, 22.96], [-8.31, 2.41, 24.59], [-5.96, 1.14, 26.34], [-10.38, 3.78, 28.26], [-6.21, 3.59, 7.38], [-10.35, 5.98, 8.92], [-8.28, 4.78, 10.75], [-10.36, 3.59, 12.42], [-10.36, 5.98, 14.21], [-8.28, 4.78, 15.93], [-10.36, 3.59, 17.69], [-10.36, 5.98, 19.45], [-8.28, 4.78, 21.16], [-8.28, 7.17, 22.96], [-10.3, 5.96, 24.74], [-8.57, 4.83, 26.49], [-0.34, 0.34, 28.15], [-12.43, 0.0, 7.38], [-4.14, 2.39, 8.92], [-2.07, 1.2, 10.75], [-4.14, 0.0, 12.42], [-4.14, 2.39, 14.21], [-2.07, 1.2, 15.93], [-4.14, 0.0, 17.69], [-4.14, 2.39, 19.45], [-2.07, 1.2, 21.16], [-2.07, 3.59, 22.96], [-4.2, 2.39, 24.56], [-2.0, 1.55, 26.24], [-5.82, 3.29, 28.1], [-2.07, 3.59, 7.38], [-6.21, 5.98, 8.92], [-4.14, 4.78, 10.75], [-6.21, 3.59, 12.42], [-6.21, 5.98, 14.21], [-4.14, 4.78, 15.93], [-6.21, 3.59, 17.69], [-6.21, 5.98, 19.45], [-4.14, 4.78, 21.16], [-4.14, 7.17, 22.96], [-6.18, 5.93, 24.56], [-4.07, 4.81, 26.43], [-8.53, 6.75, 28.71], [-8.28, 0.0, 7.38], [-12.43, 2.39, 8.92], [-10.35, 1.2, 10.75], [-12.43, 0.0, 12.42], [-12.43, 2.39, 14.21], [-10.36, 1.2, 15.93], [0.0, 0.0, 17.69], [-12.43, 2.39, 19.45], [-10.36, 1.2, 21.16], [-10.36, 3.59, 22.96], [-12.44, 2.4, 24.67], [-10.22, 1.04, 27.22], [-2.01, 3.71, 28.0], [-10.35, 3.59, 7.38], [-2.07, 5.98, 8.92], [-12.42, 4.78, 10.75], [-2.07, 3.59, 12.42], [-2.07, 5.98, 14.21], [0.0, 4.78, 15.93], [-2.07, 3.59, 17.69], [-2.07, 5.98, 19.45], [0.0, 4.78, 21.16], [0.0, 7.17, 22.96], [-2.02, 6.0, 24.62], [-0.14, 5.05, 26.53], [-4.41, 6.96, 28.03], [-5.13, 3.8, 56.68], [-7.23, 4.94, 56.3], [-2.99, 4.83, 55.96], [-5.19, 6.13, 55.23], [-8.96, 3.88, 55.12], [-6.25, 4.19, 54.44], [-3.65, 3.77, 53.96], [-3.62, 6.28, 53.69], [-5.88, 7.16, 53.25], [-5.88, 2.47, 52.89], [-7.56, 4.51, 52.38], [-4.63, 4.61, 51.93], [-8.49, 2.52, 51.67], [-6.44, 1.56, 50.87], [-6.51, 3.87, 50.48], [-6.19, 6.26, 50.44], [-8.47, 5.26, 49.76], [-4.01, 5.26, 49.72], [-8.22, 2.79, 49.34], [-6.16, 1.81, 48.54], [-5.9, 4.54, 48.28], [-2.99, 4.64, 47.78], [-4.6, 6.62, 47.31], [-8.77, 4.31, 46.94], [-6.85, 2.84, 46.56], [-6.88, 5.32, 46.19], [-4.34, 4.9, 45.72], [-5.58, 0.22, 45.22], [-5.31, 2.95, 44.96], [-7.4, 4.36, 44.16], [-3.33, 4.28, 43.78], [-7.16, 1.9, 43.74], [-5.29, 5.68, 43.06], [-9.12, 3.29, 43.02], [-5.04, 3.21, 42.64], [-7.12, 4.61, 41.84], [-2.72, 4.95, 41.58], [-8.1, 2.67, 41.08], [-5.56, 2.25, 40.61], [-5.59, 4.72, 40.24], [-7.81, 5.65, 39.85], [-3.7, 5.74, 39.49], [-5.3, 0.53, 39.02], [-6.55, 3.03, 38.52], [-6.28, 5.76, 38.26], [-4.22, 4.78, 37.46], [-4.29, 7.09, 37.07], [-8.12, 4.7, 37.04], [-6.25, 1.31, 36.35], [-5.94, 3.7, 36.32], [-6.0, 6.01, 35.93], [-3.96, 5.05, 35.13], [-7.81, 2.96, 34.86], [-4.89, 3.08, 34.42], [-6.57, 5.1, 33.91], [-6.56, 0.38, 33.54], [-4.69, 6.06, 33.12], [-8.82, 3.81, 32.79], [-6.16, 3.35, 32.36], [-7.59, 5.99, 31.7], [-3.14, 6.25, 31.57], [-5.29, 0.33, 30.87], [-5.15, 2.59, 30.42], [-7.37, 3.63, 30.2], [-9.27, 6.19, 56.68], [-11.37, 0.16, 56.3], [-7.14, 0.05, 55.96], [-9.33, 1.34, 55.23], [-0.68, 6.28, 55.12], [-10.39, 6.58, 54.44], [-7.79, 6.16, 53.96], [-7.76, 1.5, 53.69], [-10.02, 2.38, 53.25], [-10.02, 4.86, 52.89], [-11.7, 6.9, 52.38], [-8.77, 7.01, 51.93], [-0.21, 4.91, 51.67], [-10.58, 3.95, 50.87], [-10.65, 6.26, 50.48], [-10.34, 1.48, 50.44], [-0.18, 0.48, 49.76], [-8.15, 0.48, 49.72], [-12.36, 5.18, 49.34], [-10.3, 4.2, 48.54], [-10.04, 6.93, 48.28], [-7.13, 7.04, 47.78], [-8.74, 1.83, 47.31], [-0.48, 6.7, 46.94], [-10.99, 5.23, 46.56], [-11.02, 0.54, 46.19], [-8.48, 0.12, 45.72], [-9.73, 2.61, 45.22], [-9.46, 5.34, 44.96], [-11.54, 6.76, 44.16], [-7.47, 6.68, 43.78], [-11.3, 4.29, 43.74], [-9.43, 0.89, 43.06], [-0.83, 5.68, 43.02], [-9.18, 5.6, 42.64], [-11.26, 7.01, 41.84], [-6.86, 0.17, 41.58], [-12.24, 5.06, 41.08], [-9.71, 4.64, 40.61], [-9.73, 7.11, 40.24], [-11.95, 0.86, 39.85], [-7.84, 0.95, 39.49], [-9.44, 2.92, 39.02], [-10.69, 5.42, 38.52], [-10.42, 0.98, 38.26], [-8.36, -0.0, 37.46], [-8.44, 2.31, 37.07], [-12.26, 7.1, 37.04], [-10.39, 3.7, 36.35], [-10.08, 6.1, 36.32], [-10.15, 1.23, 35.93], [-8.1, 0.27, 35.13], [-11.96, 5.35, 34.86], [-9.01, 5.47, 34.42], [-10.7, 0.31, 33.9], [-10.71, 2.76, 33.54], [-8.82, 1.26, 33.13], [-0.52, 6.18, 32.81], [-10.32, 5.7, 32.4], [-11.76, 1.23, 31.71], [-7.27, 1.44, 31.56], [-9.48, 2.58, 30.94], [-9.36, 4.95, 30.33], [-11.48, 5.98, 30.24], [-0.99, 1.4, 56.68], [-3.09, 2.55, 56.3], [-11.28, 2.44, 55.96], [-1.05, 3.74, 55.23], [-4.82, 1.49, 55.12], [-2.11, 1.79, 54.44], [-11.93, 1.37, 53.96], [-11.9, 3.89, 53.69], [-1.74, 4.77, 53.25], [-1.74, 0.08, 52.89], [-3.42, 2.12, 52.38], [-0.49, 2.22, 51.93], [-4.35, 0.13, 51.67], [-2.3, 6.34, 50.87], [-2.37, 1.48, 50.48], [-2.05, 3.87, 50.44], [-4.32, 2.87, 49.76], [-12.3, 2.87, 49.72], [-4.08, 0.4, 49.34], [-2.02, 6.59, 48.54], [-1.76, 2.14, 48.28], [-11.28, 2.25, 47.78], [-0.46, 4.23, 47.31], [-4.62, 1.91, 46.94], [-2.71, 0.45, 46.56], [-2.73, 2.93, 46.19], [-0.2, 2.51, 45.72], [-1.44, 5.01, 45.22], [-1.17, 0.56, 44.96], [-3.26, 1.97, 44.16], [-11.62, 1.89, 43.78], [-3.01, 6.68, 43.74], [-1.14, 3.28, 43.06], [-4.97, 0.9, 43.02], [-0.9, 0.81, 42.64], [-2.98, 2.22, 41.84], [-11.01, 2.56, 41.58], [-3.95, 0.28, 41.08], [-1.42, 7.03, 40.61], [-1.44, 2.33, 40.24], [-3.67, 3.25, 39.85], [-11.98, 3.34, 39.49], [-1.16, 5.31, 39.02], [-2.4, 0.64, 38.52], [-2.13, 3.37, 38.26], [-0.08, 2.39, 37.46], [-0.15, 4.7, 37.07], [-3.98, 2.31, 37.04], [-2.11, 6.09, 36.35], [-1.79, 1.31, 36.32], [-1.86, 3.62, 35.93], [-12.24, 2.66, 35.13], [-3.67, 0.57, 34.86], [-0.75, 0.69, 34.4], [-2.42, 2.69, 33.9], [-2.43, 5.17, 33.53], [-0.54, 3.68, 33.12], [-4.69, 1.43, 32.82], [-2.05, 0.94, 32.35], [-3.43, 3.57, 31.71], [-11.39, 3.82, 31.58], [-1.24, 5.04, 30.87], [-0.98, 0.14, 30.43], [-3.08, 1.3, 30.03]], "largest_force_eV_per_A": 0.059}, "notes_on_the_results": {"warnings": ["Spin–orbit coupling may close or invert Ge₄As₂Te₇'s gap, so its edges may be out by a few tenths of an eV.", "Alone, the slab of Fe₃Al₂Si₃ has states deep in its gap, as a face that isn't fully reconstructed does. Its bare levels, the dipole and the work may therefore be far from a real surface's, and so may the line-up where the crystals hardly bond.", "In r²SCAN's narrower gaps the two crystals' bands overlap, so charge that passes between them may make the offsets too small.", "The comparison with measurements had no search of the whole zone, and took every spin–orbit shift from r²SCAN, so it doesn't test how the edges of Ge₄As₂Te₇ are found here."]}, "run_times": ["structure search with the learned potential PET-MAD and D3 (270 atoms): 485 s on 16 vCPUs (AMD EPYC).", "r²SCAN+rVV10 potentials and edges of a bulk crystal in our DFT code, 2 runs (13 to 16 atoms): 7 to 8 s each on 16 vCPUs (AMD EPYC).", "HSE06 band edges of a bulk crystal in our DFT code, 2 runs (13 to 16 atoms): 9 to 43 s each on 16 vCPUs (AMD EPYC).", "r²SCAN+rVV10 relaxation of a slab in our DFT code, 3 runs (78 to 270 atoms): 62 to 1,351 s each on 16 vCPUs (AMD EPYC, Intel Xeon).", "r²SCAN+rVV10 single point of a slab in our DFT code, 3 runs (78 to 270 atoms): 72 to 790 s each on 16 vCPUs (AMD EPYC, Intel Xeon).", "HSE06 band edges of Ge₄As₂Te₇, at listed points and over the zone, in our DFT code (13 atoms): 103 s on 16 vCPUs (AMD EPYC).", "HSE06 band edges of Ge₄As₂Te₇ over the zone, without and with spin–orbit coupling, each started from r²SCAN, in our DFT code (13 atoms): 436 s on 16 vCPUs (Intel Xeon).", "HSE06 band edges of Fe₃Al₂Si₃, at listed points and over the zone, in our DFT code (16 atoms): 29 s on 16 vCPUs (Intel Xeon)."]}